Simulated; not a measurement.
{"reaction": "WCp2 + N2O → WOCp2 + N2", "what": "Oxidation in the gas: N2O gives its O to the metal.", "abbreviations": {"Cp": "cyclopentadienyl, C5H5"}, "about": "One reaction of two uncharged molecules in the gas. The first is a precursor for atomic layer or chemical vapour deposition, a fragment of one or the product of its earlier exchanges, and the other a co-reactant, etchant, by-product or radical that it may meet. Such reactions run where doses overlap, and are only analogues of those on a surface. The reaction was listed by rule, so the same pair may react faster in another way, and its molecules may never have been made. Each is taken as a monomer, though some, such as BH3 and many of Al's, dimerise. Formulas show which atoms are joined, and no multiple bonds.", "method": {"program": "PySCF 2.15.1, in Gaussian basis sets with density fitting. Elements beyond Kr have scalar-relativistic core potentials, and lighter ones no relativity.", "search": "The learned potential OrbMol-v2 searched each molecule's shapes, conformers and spins. It sought the path from random guesses with the bonds half made, and by drawing the free molecules together, and followed each saddle down on both sides. Isomers of one complex are taken to interconvert freely.", "structures": "The lowest few forms of each molecule and the lowest path's saddles were relaxed in ωB97X-D3(BJ), in def2-TZVP with def2-SVP on C and H. So were that path's intermediates, and the reactants' complex and the deepest one where the potential binds them by over 34 kJ/mol, in one whole spin. That functional also gave the harmonic vibrations (by finite differences), the dipoles, the Mayer bond orders and the Hirshfeld charges, whose free atoms are spherical, spin-restricted Hartree–Fock ones.", "energies": "Single points on those structures in def2-TZVPD, with no counterpoise correction. ωB97M-V is the main method, and each molecule has the spin that is lowest in it. Open shells are unrestricted, and so is a singlet saddle, pair's complex or molecule with a partly filled d shell, where ωB97X-D3(BJ) finds that lower. Those states were tested for stability only in that functional, from which the others start. The d⁰ molecules of Cr, Ru and Os were tested too, unless a doubt says otherwise, but are taken as open shells only where all four functionals prefer that by 8 kJ/mol or more, since exact exchange favours it. Other singlet molecules are restricted and untested. r²SCAN has no exact exchange, and usually puts barriers too low. Spin–orbit coupling is left out, but for the levels of free O, OH and halogen atoms, which are from separate first-order PBE0 runs in our DFT code.", "thermal_terms": "Ideal gases at 1 bar, of rigid rotors with unscaled harmonic vibrations, each in one conformer. The entropy of modes under about 100 cm⁻¹ is damped by Grimme's formula. All the methods share these terms.", "rates": "Transition-state theory from the free reactants over each saddle, with Eckart's tunnelling. That is in series with their meeting, as hard spheres 5 Å across, and with the products' parting, by detailed balance with such a meeting (or for a single product, with its falling apart at kT/h). They're forward rates, in the limit of high pressure, with any complex in a steady state. An error of 10 kJ/mol changes one eightfold at 300 °C. The shared entropies' error can be tenfold too, and isn't in the spread."}, "known_errors": ["Against measurements on small molecules, ωB97M-V missed three of our five marks. Its reaction enthalpies are off by 7 kJ/mol on average (8%) in 27 cases with no transition metal, which passed, and by 20 (24%) in 14 with one, which missed. Its 16 rates of abstraction are off threefold on average, which passed. Its 12 other rates are off twentyfold, and their changes between like cases by 106%, which missed. The worst are its only two of transition metals: Ti(NMe2)4 with NH3 is ten million times too slow, for no known reason, and Fe(CO)4 with H2, which changes spin, 20,000 times too fast. Its 20 activation energies are off by 7 kJ/mol (42%), which missed. In that order CCSD(T), which lacks that Ti case, is off by 6%, 16%, elevenfold, eightfold and 21%. Four more cases have no calculated rate. Nearly all the rates are of silanes and germanes, and none is of Mo, W, Ru, Rh or Ir, nor of an exchange between centres, a silylation, an addition to an oxo or a transfer of O.", "In 47 random cases with a rate, most of them small, a separate search from other random starts gave one over ten times higher in 1 (2%), by 300,000 times, and over ten times lower in 2.", "DFT refines only the potential's lowest saddle for a stage, unless that fails. "], "molecules": {"WCp2": {"spin": "triplet", "other_spins_over_it_kJ_mol": {"singlet, as one determinant that mixes spins (⟨S²⟩ is 0.99 in ωB97M-V), so the pure spin's gap can be twice this": {"ωB97M-V": 17.7, "PW6B95-D3(BJ)": 16.2, "PBE0-D3(BJ)": 18.0, "r²SCAN-D4": 18.8}}, "charges_e": ["W +0.20"], "dipole_D": 0.37, "symmetry_number": 10}, "N2O": {"spin": "singlet", "reacting_bonds": ["N–O 1.18 Å, order 1.74"], "charges_e": ["N +0.22"], "dipole_D": 0.16, "symmetry_number": 1}, "WOCp2": {"spin": "singlet", "reacting_bonds": ["W–O 1.72 Å, order 2.10"], "charges_e": ["W +0.36"], "dipole_D": 3.42, "symmetry_number": 1}, "N2": {"spin": "singlet", "dipole_D": 0.0, "symmetry_number": 2}}, "reaction_enthalpy_at_298_K_kJ_mol": {"ωB97M-V": -426.1, "PW6B95-D3(BJ)": -408.7, "PBE0-D3(BJ)": -373.2, "r²SCAN-D4": -389.2, "range": "52.9 kJ/mol, 13% of their mean size", "signs": "agree"}, "of_which_zero_point_kJ_mol": 0.4, "reaction_entropy_at_298_K_J_mol_K": -7.0, "ωB97M-V_reaction_free_energy_at_1_bar_kJ_mol": {"100 °C": -423.8, "200 °C": -423.6, "300 °C": -423.5, "400 °C": -423.4}, "paths": [{"whole_spin": "singlet", "tries": 200, "path": "The lowest found. A lower one may exist.", "stages": [{"saddle_between": "the reactants' complex and the products' complex, by descents in DFT", "imaginary_mode_cm-1": "180i", "enthalpy_over_the_free_reactants_at_298_K_kJ_mol": {"ωB97M-V": 46.7, "PW6B95-D3(BJ)": 36.4, "PBE0-D3(BJ)": 45.1, "r²SCAN-D4": 44.9, "range": "10.3 kJ/mol, 24% of their mean size", "signs": "agree"}, "of_which_zero_point_kJ_mol": 1.4, "entropy_at_298_K_J_mol_K": -149.8, "parting": ["N–O 1.19 Å, order 1.54"], "forming": ["W–O 2.76 Å, order 0.09"], "charge_on_the_first_reactants_atoms_e": -0.08, "spin_on_them": 0.0, "structure_Å": "W 0.00 0.00 0.00; C -1.77 -0.92 1.08; H -2.68 -0.42 1.40; C -1.58 -1.64 -0.14; H -2.30 -1.67 -0.96; C -0.28 -2.25 -0.15; H 0.13 -2.91 -0.92; C 0.37 -1.91 1.09; H 1.34 -2.27 1.42; C -0.55 -1.09 1.84; H -0.38 -0.70 2.84; C 0.91 1.53 1.32; H 0.85 1.49 2.41; C 1.95 0.94 0.52; H 2.84 0.41 0.88; C 1.68 1.27 -0.85; H 2.31 1.02 -1.70; C 0.47 2.05 -0.88; H -0.02 2.42 -1.77; C -0.02 2.22 0.46; H -0.87 2.82 0.76; N 1.27 -1.48 -3.54; N 0.42 -0.89 -3.13; O -0.49 -0.26 -2.70"}]}, {"whole_spin": "triplet", "tries": 865, "path": "The lowest that one search found. A lower one may exist.", "another_search": "Those tries were in two searches, and the other's path is 3.3 powers of ten slower at 300 °C in ωB97M-V.", "stages": [{"imaginary_mode_cm-1": "159i", "enthalpy_over_the_free_reactants_at_298_K_kJ_mol": {"ωB97M-V": 16.8, "PW6B95-D3(BJ)": 21.9, "PBE0-D3(BJ)": 25.6, "r²SCAN-D4": 4.4, "range": "21.2 kJ/mol, 123% of their mean size", "signs": "agree"}, "of_which_zero_point_kJ_mol": 4.1, "entropy_at_298_K_J_mol_K": -156.8, "parting": ["N–O 1.35 Å, order 1.03"], "forming": ["W–O 2.25 Å, order 0.59"], "other_bonds_between_the_two": ["W–N 2.10 Å, order 0.96", "W–N 2.62 Å, order 0.18"], "charge_on_the_first_reactants_atoms_e": 0.65, "spin_on_them": 1.8, "structure_Å": "W 0.00 0.00 0.00; C -1.64 -0.13 -1.59; H -1.36 -0.22 -2.64; C -1.86 -1.23 -0.69; H -1.75 -2.28 -0.94; C -2.16 -0.70 0.59; H -2.33 -1.29 1.49; C -2.12 0.72 0.50; H -2.30 1.41 1.32; C -1.81 1.08 -0.86; H -1.75 2.09 -1.26; C 0.75 1.96 1.04; H 0.04 2.69 1.42; C 1.23 1.89 -0.31; H 0.96 2.55 -1.13; C 2.16 0.80 -0.36; H 2.70 0.46 -1.24; C 2.31 0.29 0.97; H 2.91 -0.58 1.25; C 1.45 0.99 1.82; H 1.27 0.77 2.87; N 0.79 -1.71 -0.93; N 1.00 -2.42 0.06; O 0.63 -1.80 1.20"}, {"no_saddle_in_DFT": "The potential has one between an intermediate with both the old and the new bonds and the products' complex. DFT converged no saddle from it.", "electronic_energy_of_the_potentials_saddle_over_the_free_reactants_kJ_mol": {"ωB97M-V": -43.0, "PW6B95-D3(BJ)": -38.2, "PBE0-D3(BJ)": -26.2, "r²SCAN-D4": -63.3, "range": "37.1 kJ/mol, 87% of their mean size", "signs": "agree"}}], "lowest_complexes_found": [{"what": "the products' complex", "enthalpy_over_the_free_reactants_at_298_K_kJ_mol": {"ωB97M-V": -285.7, "PW6B95-D3(BJ)": -264.5, "PBE0-D3(BJ)": -243.9, "r²SCAN-D4": -268.8, "range": "41.8 kJ/mol, 16% of their mean size", "signs": "agree"}, "entropy_at_298_K_J_mol_K": -77.3, "parting": ["N–O 3.48 Å, order 0.00"], "forming": ["W–O 1.71 Å, order 2.13"], "charge_on_the_first_reactants_atoms_e": 0.37, "spin_on_them": 1.92}, {"what": "the reactants' complex", "enthalpy_over_the_free_reactants_at_298_K_kJ_mol": {"ωB97M-V": -9.5, "PW6B95-D3(BJ)": -10.2, "PBE0-D3(BJ)": -8.7, "r²SCAN-D4": -7.9, "range": "2.3 kJ/mol, 25% of their mean size", "signs": "agree"}, "entropy_at_298_K_J_mol_K": -114.9, "parting": ["N–O 1.18 Å, order 1.71"], "forming": ["W–O 4.23 Å, order 0.00"], "charge_on_the_first_reactants_atoms_e": -0.01, "spin_on_them": 1.99}]}], "rates": {"whole_spin": "triplet", "°C": [100, 200, 300, 400], "log10_rate_constant_cm3_per_molecule_and_s": {"ωB97M-V": [-16.9, -16.2, -15.7, -15.3], "PW6B95-D3(BJ)": [-17.6, -16.8, -16.2, -15.7], "PBE0-D3(BJ)": [-18.2, -17.2, -16.5, -16.0], "r²SCAN-D4": [-15.2, -14.9, -14.6, -14.4], "range": [3.0, 2.3, 1.9, 1.6]}, "ωB97M-V_log10_chance_per_collision": [-7.5, -6.8, -6.4, -6.0], "ωB97M-V_limited_at_300_°C_by": "a saddle", "ωB97M-V_tunnelling_factor_at_the_highest_saddle": [1.0, 1.0, 1.0, 1.0]}, "doubts": ["An open 5d shell has strong spin–orbit coupling, which is left out, and can move these energies by tens of kJ/mol.", "N2O's saddles are easily missed. In 49 such reactions of carbonyls, half as many tries again raised three rates (6%) by two to six powers of ten, so a far faster path may exist.", "Some of these results are doubtful; see the notes after them."], "notes_on_the_results": {"doubts": ["The singlet saddle mixes spins (⟨S²⟩ is 0.41 in ωB97M-V, for 0), so one determinant describes it poorly, and nothing was projected out.", "A stage of the triplet path has no saddle in DFT, and its rate takes that stage to be no bottleneck.", "The rate is the triplet path's, which the products in their lowest spins can reach only by a change of spin. That crossing wasn't calculated, and can make it far slower, unless they can first form in that spin at little cost.", "Only one of the two searches found the lowest saddle, and it found no other near it. So this pair's saddles are easily missed, and a far lower one may exist."]}, "run_times": ["search over shapes, conformers and spins, with the learned potential OrbMol-v2, 4 runs (2 to 22 atoms): 12 to 312 s each on 4 vCPUs (AMD EPYC, Intel Xeon).", "ωB97X-D3(BJ) relaxations and vibrations, and single points in four functionals, in PySCF, 2 runs (21 to 22 atoms): 2,871 to 5,001 s each on 8 vCPUs (AMD EPYC).", "ωB97X-D3(BJ) relaxations and vibrations, and single points in four functionals, in PySCF, 2 runs (2 to 3 atoms): 9 to 39 s each on 4 vCPUs (AMD EPYC).", "search for a reaction's path, with the learned potential OrbMol-v2, 4 runs (24 atoms): 1,699 to 4,352 s each on 16 vCPUs (AMD EPYC).", "ωB97X-D3(BJ) single points along a path, and a saddle search from its top, in PySCF (24 atoms): 21,676 s on 16 vCPUs (AMD EPYC).", "ωB97X-D3(BJ) saddle search and vibrations, and single points in four functionals, in PySCF, 3 runs (24 atoms): 5,377 to 7,149 s each on 16 vCPUs (AMD EPYC, Intel Xeon).", "ωB97X-D3(BJ) relaxation of a complex, its vibrations, and single points in four functionals, in PySCF, 3 runs (24 atoms): 5,574 to 9,701 s each on 16 vCPUs (AMD EPYC, Intel Xeon)."]}